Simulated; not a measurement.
{"series": "Adsorption of the methylchlorosilanes on bare monoclinic HfO₂(001)", "what_changes": "the number of Cl", "about": "These values are gathered from the members' own records, and the series may have further members that aren't given here. A pair of members is compared in the methods that have both. The methods disagree on it if two put it in opposite orders, each by more than any stated margin, and it's otherwise too close to tell if one is within that margin. Signs are counted likewise. A percentage is null where the mean size is within the margin. Agreement between methods doesn't show that they're right.", "quantities": [{"quantity": "adsorption energy, in eV", "methods_and_checks": ["Plane-wave PAW DFT, with one adsorbate in a periodic slab's cell. A learned potential proposed the poses, r²SCAN+rVV10 relaxed the best, and the other functionals took its lowest structure, which they relaxed again on metals and left as it was elsewhere, so another form may be lower in them. Each value is for the lowest structure found in which the adsorbate stays whole, counted from the clean slab and the free adsorbate, and is negative for binding. A member that reacted in every start, or in effect in its lowest structure, is missing. Reactions weren't searched for and no barrier was calculated, so a member with no remark on a lower product may be only metastable too. Members can also differ in their cell, as each one's coverage shows, and unlike surfaces in their slab's thickness and in how fully they're ended."], "members": [{"member": "SiMe4", "note": "0.9 per nm²; C bonded to the surface's Hf at 2.75 Å; counted from a metastable form of the clean slab; its class is unchecked against measurements", "r²SCAN+rVV10": -0.67, "rev-vdW-DF2": -0.48, "RPBE-D3": -0.5, "HSE06-D3": -0.77, "ωB97M-V": -0.71}, {"member": "SiMe3Cl", "note": "0.9 per nm²; Cl bonded to the surface's Hf at 2.62 Å, with 1 Hf–O bond of the slab opened; counted from a metastable form of the clean slab; the search also met a lower product of a reaction, at -3.11 eV in r²SCAN+rVV10; its class is unchecked against measurements", "r²SCAN+rVV10": -1.39, "rev-vdW-DF2": -1.12, "RPBE-D3": -0.99, "HSE06-D3": -1.56, "ωB97M-V": -1.38}, {"member": "SiCl4", "note": "0.9 per nm²; Cl bonded to the surface's Hf at 2.54 Å; counted from a metastable form of the clean slab; its class is unchecked against measurements; its own record has a doubt. ", "r²SCAN+rVV10": -1.94, "rev-vdW-DF2": -1.48, "RPBE-D3": -0.99, "HSE06-D3": -2.21, "ωB97M-V": -2.09}], "agreement": {"margin": 0.05, "all methods": {"on_each_member's_sign": {"agree": 3, "disagree": 0}, "on_each_pair's_order": {"agree": 2, "disagree": 0, "too_close_to_tell": 1}}, "rev-vdW-DF2 against r²SCAN+rVV10": {"on_each_member's_sign": {"agree": 3, "disagree": 0}, "on_each_pair's_order": {"agree": 3, "disagree": 0}, "mean_difference": 0.307, "mean_absolute_difference_as_percent_of_the_mean_size": 23.0, "mean_absolute_difference_in_changes_between_members_as_percent_of_their_mean_size": 21.3}, "RPBE-D3 against r²SCAN+rVV10": {"on_each_member's_sign": {"agree": 3, "disagree": 0}, "on_each_pair's_order": {"agree": 2, "disagree": 0, "too_close_to_tell": 1}, "mean_difference": 0.507, "mean_absolute_difference_as_percent_of_the_mean_size": 38.0, "mean_absolute_difference_in_changes_between_members_as_percent_of_their_mean_size": 61.4}, "HSE06-D3 against r²SCAN+rVV10": {"on_each_member's_sign": {"agree": 3, "disagree": 0}, "on_each_pair's_order": {"agree": 3, "disagree": 0}, "mean_difference": -0.18, "mean_absolute_difference_as_percent_of_the_mean_size": 13.5, "mean_absolute_difference_in_changes_between_members_as_percent_of_their_mean_size": 13.4}, "ωB97M-V against r²SCAN+rVV10": {"on_each_member's_sign": {"agree": 3, "disagree": 0}, "on_each_pair's_order": {"agree": 3, "disagree": 0}, "mean_difference": -0.06, "mean_absolute_difference_as_percent_of_the_mean_size": 5.0, "mean_absolute_difference_in_changes_between_members_as_percent_of_their_mean_size": 12.6}}}]}